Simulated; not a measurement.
{"material": "Pmc2₁ AlGaN₂(100) [wurtzite (11-20)] on Fm-3m HfO₂(110)", "family": "junctions of semiconductors and insulators", "design": {"substrate": "HfO2 Fm-3m", "film": "AlGaN2", "fit": 1}, "method": "One abrupt interface between two stoichiometric slabs in vacuum, at 0 K, with the film strained to the substrate. Indices are on the axes of each space group's standard setting. Each crystal was relaxed beforehand in r²SCAN+rVV10 in VASP. The learned potential PET-MAD ranked its faces and endings, and with D3 chose the arrangement, and but for magnetic metals and some other magnets set the film's thinning and inner displacements and each slab's far face, which DFT holds as they are. r²SCAN+rVV10 in our DFT code (PAW, 480 eV, dipole correction) relaxed up to 6 Å on each side of the interface, and the same atoms of each slab alone, for up to three pairs of endings. The values are those of the pair with the highest work of separation less the cost of its two cuts, which is the potential's less what the bare slabs gain in DFT. Band edges are those of the unstrained bulk crystals in HSE06, plus any spin–orbit shift from r²SCAN in VASP, lined up by the atoms' potentials in each slab's middle, and followed to the interface along any field there.", "check_against_measurements": {"summary": "The valence offsets were compared with published measurements on 103 pairs, whatever face was measured, and the conduction offsets on 40, many of them derived from measured gaps. They were 0.91 and 0.93 eV off (root mean square). Half of the valence offsets were within 0.38 eV, but 19 missed by over 1 eV, and the worst by 3.9 eV. Sorted afterwards, those with a face that is said to be made neutral by a partly filled plane, or with a warning of a field, did no better than predicting no change, and those with a gap of over 6 eV were about 1.2 eV off. The work and the dipole are unchecked. About a fifth of the library was added after this comparison: most of its magnets, ordered alloys and semimetals, every crystal of over 24 atoms, and those with Pr, Nd or a noble gas.", "properties": {"valence offset": {"bar": "missed, with a mean error in a change of 0.92 eV, against a bar of 0.35 and 1.76 for predicting no change", "least_change_taken_as_resolved": "0.95 eV"}, "conduction offset": {"bar": "missed, with a mean error in a change of 0.70 eV, against a bar of 0.35 and 1.42 for predicting no change", "least_change_taken_as_resolved": "0.95 eV"}}}, "known_limit": "Our DFT code often warns that a k-mesh, which is shifted off Γ, lacks the crystal's symmetry. For 107 bulk crystals with that warning, the HSE06 gaps were within 0.1 eV of VASP's. Its effect on the slabs is untested.", "warnings": ["Under this face, AlGaN₂'s ordered cell has planes with unlike shares of Ga and Al, where a random alloy's are alike. So its bare levels and the values belong to this ordering and ending, and needn't be the alloy's.", "AlGaN₂ is a small ordered cell, which stands for a crystal whose mixed atoms are usually disordered. Its gap and band edges may differ from a random one's by a few tenths of an eV.", "Nothing tests how far the two crystals would react in time, or whether this interface could be grown. Other faces, endings or oxygen contents can give very different values."], "caution": "Some of these results are doubtful; see the notes after them.", "substrate": {"formula": "HfO2", "space_group": "Fm-3m", "lattice_lengths_A": [5.038, 5.038, 5.038], "face": "(110)", "cells_in_the_ending": 1, "outer_planes_before_relaxing": "HfO₂, HfO₂ at 1.8 Å", "on_the_relaxed_bare_face": "each element's outermost atom lies at a depth of 0.0 Å for O and 0.3 Å for Hf", "hse06_gap_eV": 5.43, "r2scan_rvv10_gap_without_spin_orbit_coupling_eV": 4.29, "spin_orbit_coupling_included": true, "bare_ionisation_energy_eV": 6.59, "bare_electron_affinity_eV": 1.16}, "film": {"formula": "AlGaN2", "space_group": "Pmc2_1", "lattice_lengths_A": [3.141, 5.435, 5.088], "face": "(100)", "cells_in_the_ending": 1, "outer_planes_before_relaxing": "Al₂N₂, Ga₂N₂ at 1.6 Å", "on_the_relaxed_bare_face": "each element's outermost atom lies at a depth of 0.0 Å for N, 0.2 Å for Al and 1.6 Å for Ga", "note": "The lattice lengths are the unstrained crystal's, and the bare levels the strained film's.", "hse06_gap_eV": 4.39, "r2scan_rvv10_gap_without_spin_orbit_coupling_eV": 3.55, "spin_orbit_coupling_included": true, "bare_ionisation_energy_eV": 6.64, "bare_electron_affinity_eV": 2.25}, "fit": "2 cells of AlGaN₂(100) on 3 of HfO₂(110), with [001] along [001], in 53.8 Å² and 195 atoms; the film is strained by −1.0% and −1.7% in the plane and +1.0% along its normal", "values": {"valence_offset_eV": 1.62, "conduction_offset_eV": 0.57, "work_of_separation_J_per_m2": 2.1, "shortest_distance_across_A": 1.78, "interface_dipole_eV": 1.66, "alignment": "staggered (type II), with the lower conduction edge in HfO₂ and the higher valence edge in AlGaN₂"}, "standard_errors": {}, "definitions": {"valence_offset_eV": "The film's valence edge less the substrate's.", "conduction_offset_eV": "The film's conduction edge less the substrate's.", "work_of_separation_J_per_m2": "The energy to part the interface into two relaxed slabs, with the film still strained.", "shortest_distance_across_A": "The shortest distance between an atom of the substrate and one of the film.", "interface_dipole_eV": "How far joining raises the film's levels against the substrate's, from where a common vacuum level puts them."}, "search": ["the learned potential PET-MAD, with D3's dispersion, relaxed 32 placings of 2 pairs of endings, and has a work of separation of 2.16 J/m² for this one", "HfO₂ ends, before relaxing and in one cell of its face, in HfO₂, HfO₂ at 1.8 Å", "AlGaN₂ ends, before relaxing and in one cell of its face, in Al₂N₂, Ga₂N₂ at 1.6 Å", "AlGaN₂'s indices are on its ordered cell's axes, and its (100) is the (11-20) face of its parent wurtzite"], "other_endings": ["in the same DFT with AlGaN₂ ending in Ga₂N₂, Al₂N₂ at 1.6 Å, which ranks 0.54 J/m² behind: valence offset +1.17 eV, conduction offset +0.13 eV, dipole +1.49 eV and work of separation 1.55 J/m², with a bare ionisation energy of 6.91 eV for AlGaN₂ and Ga–O nearest across (its joined cell's furthest atom, of O, moved 1.06 Å)"], "bonding": "shortest distance across 1.78 Å (Al–O, the film's atom first); contacts within 1.17 times their covalent radii and 0.7 Å of both atoms' shortest: Al–O 7.4 per nm² at 1.78–1.84 Å, N–Hf 7.4 per nm² at 2.21–2.88 Å", "structure": {"cell_A": [[0.0, 5.038, 0.0], [-10.687, 0.0, 0.0], [0.0, 0.0, 51.2]], "symbols": "Hf O O Hf O O Hf O O Hf O O Hf O O Hf O O Hf O O Hf O O Hf O O Hf O O Hf O O Hf O O Hf O O Hf O O Hf O O Hf O O Hf O O Hf O O Hf O O Hf O O Hf O O Hf O O Hf O O Hf O O Hf O O Hf O O Hf O O Hf O O Hf O O Hf O O Hf O O Hf O O Hf O O Ga Ga N N Al Al N N Ga Ga N N Al Al N N Ga Ga N N Al Al N N Ga Ga N N Al Al N N Ga Ga N N Al Al N N Ga Ga N N Al Al N N Ga Ga N N Al Al N N Ga Ga N N Al Al N N Ga Ga N N Al Al N N Ga Ga N N Al Al N N Ga Ga N N Al Al N N Ga Ga N N Al Al N N", "substrate_atoms": 99, "positions_from_the_learned_potential_A": [[-3.56, 5.03, 7.15], [-5.34, 1.21, 6.89], [-5.34, 3.82, 6.89], [-5.34, 2.52, 8.54], [-3.56, 3.76, 8.72], [-7.12, 1.26, 8.72], [-7.13, 0.0, 10.57], [-5.34, 1.26, 10.5], [-5.34, 3.78, 10.5], [-5.34, 2.52, 12.28], [-7.12, 3.78, 12.28], [-3.56, 1.26, 12.28], [-7.12, 0.0, 14.06], [-5.34, 1.26, 14.06], [-5.34, 3.78, 14.06], [-5.34, 2.52, 15.84], [-7.12, 3.78, 15.84], [-7.12, 1.26, 15.84], [-7.12, 0.0, 17.63], [-5.34, 1.26, 17.63], [-5.34, 3.78, 17.63], [-5.34, 2.52, 19.41], [-7.12, 3.78, 19.41], [-7.12, 1.26, 19.41], [-7.14, 5.01, 21.16], [-5.51, 1.28, 21.23], [-5.09, 3.73, 21.28], [-5.37, 2.47, 23.0], [-7.07, 3.48, 22.51], [-7.1, 1.19, 23.39], [-7.4, 0.31, 25.11], [-4.32, 1.39, 25.39], [-6.18, 3.73, 25.01], [-10.69, 5.03, 7.15], [-1.78, 1.21, 6.89], [-1.78, 3.82, 6.89], [-1.78, 2.52, 8.54], [-10.69, 3.76, 8.72], [-3.56, 1.26, 8.72], [-3.56, 0.0, 10.57], [-1.78, 1.26, 10.5], [-1.78, 3.78, 10.5], [-1.78, 2.52, 12.28], [-3.56, 3.78, 12.28], [-0.0, 1.26, 12.28], [-3.56, 0.0, 14.06], [-1.78, 1.26, 14.06], [-1.78, 3.78, 14.06], [-1.78, 2.52, 15.84], [-3.56, 3.78, 15.84], [-3.56, 1.26, 15.84], [-3.56, 0.0, 17.63], [-1.78, 1.26, 17.63], [-1.78, 3.78, 17.63], [-1.78, 2.52, 19.41], [-3.56, 3.78, 19.41], [-3.56, 1.26, 19.41], [-3.56, 0.04, 21.13], [-1.75, 1.41, 21.29], [-1.85, 3.92, 21.21], [-1.82, 2.33, 23.12], [-3.55, 3.42, 23.39], [-3.79, 0.93, 22.95], [-3.35, 4.79, 24.88], [-1.72, 0.87, 24.4], [-1.63, 3.62, 25.32], [-7.12, 5.03, 7.15], [-8.91, 1.21, 6.89], [-8.91, 3.82, 6.89], [-8.9, 2.52, 8.54], [-7.12, 3.76, 8.72], [-10.69, 1.26, 8.72], [-0.0, 0.0, 10.57], [-8.91, 1.26, 10.5], [-8.91, 3.78, 10.5], [-8.91, 2.52, 12.28], [0.0, 3.78, 12.28], [-7.12, 1.26, 12.28], [0.0, 0.0, 14.06], [-8.91, 1.26, 14.06], [-8.91, 3.78, 14.06], [-8.91, 2.52, 15.84], [0.0, 3.78, 15.84], [0.0, 1.26, 15.84], [0.0, 0.0, 17.63], [-8.91, 1.26, 17.63], [-8.91, 3.78, 17.63], [-8.91, 2.52, 19.41], [0.0, 3.78, 19.41], [0.0, 1.26, 19.41], [-0.05, 0.0, 21.21], [-8.75, 1.3, 21.18], [-9.07, 3.82, 21.22], [-8.92, 2.6, 22.92], [-0.18, 3.57, 23.07], [-10.37, 1.05, 23.02], [-10.63, 4.82, 24.77], [-9.22, 1.23, 25.5], [-8.77, 3.98, 24.39], [-3.51, 3.22, 44.13], [-7.38, 0.7, 44.13], [-3.73, 1.41, 44.31], [-7.16, 3.93, 44.31], [-4.57, 0.82, 42.77], [-6.31, 3.34, 42.77], [-4.57, 3.98, 42.74], [-6.31, 1.46, 42.74], [-3.67, 3.33, 41.13], [-7.22, 0.82, 41.13], [-3.72, 1.39, 41.16], [-7.16, 3.91, 41.16], [-4.55, 0.82, 39.57], [-6.33, 3.34, 39.57], [-4.58, 3.98, 39.57], [-6.31, 1.46, 39.57], [-3.67, 3.33, 37.99], [-7.21, 0.82, 37.99], [-3.71, 1.38, 37.99], [-7.18, 3.92, 37.99], [-4.55, 0.81, 36.4], [-6.33, 3.34, 36.4], [-4.57, 3.97, 36.4], [-6.3, 1.46, 36.4], [-3.67, 3.33, 34.81], [-7.21, 0.82, 34.81], [-3.71, 1.38, 34.81], [-7.18, 3.92, 34.81], [-4.55, 0.81, 33.23], [-6.33, 3.34, 33.23], [-4.57, 3.97, 33.23], [-6.3, 1.46, 33.23], [-3.67, 3.34, 31.63], [-7.21, 0.82, 31.64], [-3.71, 1.39, 31.66], [-7.16, 3.91, 31.61], [-4.56, 0.82, 30.09], [-6.33, 3.34, 30.0], [-4.58, 3.99, 30.06], [-6.31, 1.46, 30.06], [-3.63, 3.36, 28.48], [-7.22, 0.8, 28.49], [-3.75, 1.43, 28.52], [-7.09, 3.89, 28.31], [-4.69, 0.84, 27.03], [-6.03, 3.22, 26.74], [-4.35, 4.06, 26.85], [-6.47, 1.37, 26.83], [-8.85, 3.22, 44.13], [-2.03, 0.7, 44.13], [-9.07, 1.41, 44.31], [-1.82, 3.93, 44.31], [-9.92, 0.82, 42.77], [-0.97, 3.34, 42.77], [-9.92, 3.98, 42.74], [-0.97, 1.46, 42.74], [-9.01, 3.33, 41.13], [-1.88, 0.82, 41.13], [-9.07, 1.39, 41.16], [-1.82, 3.91, 41.16], [-9.9, 0.82, 39.57], [-0.99, 3.34, 39.57], [-9.92, 3.98, 39.57], [-0.96, 1.46, 39.57], [-9.02, 3.33, 37.99], [-1.86, 0.82, 37.99], [-9.05, 1.38, 37.99], [-1.83, 3.92, 37.99], [-9.89, 0.81, 36.4], [-0.99, 3.34, 36.4], [-9.91, 3.97, 36.4], [-0.96, 1.46, 36.4], [-9.02, 3.33, 34.81], [-1.86, 0.82, 34.81], [-9.05, 1.38, 34.81], [-1.83, 3.92, 34.81], [-9.89, 0.81, 33.23], [-0.99, 3.34, 33.23], [-9.91, 3.97, 33.23], [-0.96, 1.46, 33.23], [-9.0, 3.34, 31.62], [-1.87, 0.81, 31.65], [-9.04, 1.39, 31.67], [-1.83, 3.91, 31.65], [-9.9, 0.82, 30.11], [-0.96, 3.33, 30.07], [-9.88, 3.98, 30.03], [-0.97, 1.45, 30.1], [-8.99, 3.38, 28.35], [-1.89, 0.79, 28.49], [-9.01, 1.44, 28.59], [-1.83, 3.9, 28.53], [-9.95, 0.88, 27.15], [-1.01, 3.21, 26.98], [-10.04, 4.07, 26.89], [-0.96, 1.41, 27.01]], "relaxed_positions_A": [[-3.56, 5.03, 7.15], [-5.34, 1.21, 6.89], [-5.34, 3.82, 6.89], [-5.34, 2.52, 8.54], [-3.56, 3.76, 8.72], [-7.12, 1.26, 8.72], [-7.13, 0.0, 10.57], [-5.34, 1.26, 10.5], [-5.34, 3.78, 10.5], [-5.34, 2.52, 12.28], [-7.12, 3.78, 12.28], [-3.56, 1.26, 12.28], [-7.12, 0.0, 14.06], [-5.34, 1.26, 14.06], [-5.34, 3.78, 14.06], [-5.34, 2.52, 15.84], [-7.12, 3.78, 15.84], [-7.12, 1.26, 15.84], [-7.12, 0.0, 17.63], [-5.34, 1.26, 17.63], [-5.34, 3.78, 17.63], [-5.34, 2.52, 19.41], [-7.12, 3.78, 19.41], [-7.12, 1.26, 19.41], [-7.14, 5.02, 21.18], [-5.5, 1.31, 21.21], [-5.11, 3.77, 21.26], [-5.37, 2.49, 23.0], [-7.08, 3.46, 22.48], [-7.08, 1.16, 23.37], [-7.39, 0.3, 25.09], [-4.28, 1.4, 25.38], [-6.14, 3.71, 24.95], [-10.69, 5.03, 7.15], [-1.78, 1.21, 6.89], [-1.78, 3.82, 6.89], [-1.78, 2.52, 8.54], [-10.69, 3.76, 8.72], [-3.56, 1.26, 8.72], [-3.56, 0.0, 10.57], [-1.78, 1.26, 10.5], [-1.78, 3.78, 10.5], [-1.78, 2.52, 12.28], [-3.56, 3.78, 12.28], [0.0, 1.26, 12.28], [-3.56, 0.0, 14.06], [-1.78, 1.26, 14.06], [-1.78, 3.78, 14.06], [-1.78, 2.52, 15.84], [-3.56, 3.78, 15.84], [-3.56, 1.26, 15.84], [-3.56, 0.0, 17.63], [-1.78, 1.26, 17.63], [-1.78, 3.78, 17.63], [-1.78, 2.52, 19.41], [-3.56, 3.78, 19.41], [-3.56, 1.26, 19.41], [-3.56, 0.05, 21.15], [-1.75, 1.42, 21.29], [-1.85, 3.94, 21.19], [-1.84, 2.33, 23.15], [-3.55, 3.47, 23.33], [-3.8, 0.98, 22.94], [-3.36, 4.77, 24.88], [-1.72, 0.81, 24.34], [-1.63, 3.56, 25.28], [-7.12, 5.03, 7.15], [-8.91, 1.21, 6.89], [-8.91, 3.82, 6.89], [-8.9, 2.52, 8.54], [-7.12, 3.76, 8.72], [-10.69, 1.26, 8.72], [-0.0, 0.0, 10.57], [-8.91, 1.26, 10.5], [-8.91, 3.78, 10.5], [-8.91, 2.52, 12.28], [0.0, 3.78, 12.28], [-7.12, 1.26, 12.28], [0.0, 0.0, 14.06], [-8.91, 1.26, 14.06], [-8.91, 3.78, 14.06], [-8.91, 2.52, 15.84], [0.0, 3.78, 15.84], [0.0, 1.26, 15.84], [0.0, 0.0, 17.63], [-8.91, 1.26, 17.63], [-8.91, 3.78, 17.63], [-8.91, 2.52, 19.41], [0.0, 3.78, 19.41], [0.0, 1.26, 19.41], [-0.06, 0.0, 21.24], [-8.76, 1.31, 21.17], [-9.06, 3.83, 21.21], [-8.92, 2.6, 22.9], [-0.18, 3.56, 23.04], [-10.35, 1.04, 23.02], [-10.63, 4.81, 24.78], [-9.19, 1.2, 25.49], [-8.76, 3.97, 24.37], [-3.5, 3.2, 44.11], [-7.37, 0.68, 44.11], [-3.72, 1.4, 44.29], [-7.15, 3.92, 44.29], [-4.56, 0.81, 42.75], [-6.31, 3.33, 42.75], [-4.56, 3.97, 42.72], [-6.3, 1.45, 42.72], [-3.66, 3.32, 41.11], [-7.21, 0.8, 41.11], [-3.71, 1.37, 41.14], [-7.16, 3.89, 41.14], [-4.54, 0.8, 39.55], [-6.32, 3.33, 39.55], [-4.57, 3.96, 39.55], [-6.3, 1.45, 39.55], [-3.67, 3.32, 37.97], [-7.2, 0.81, 37.97], [-3.7, 1.37, 37.97], [-7.17, 3.9, 37.97], [-4.54, 0.8, 36.38], [-6.32, 3.33, 36.38], [-4.56, 3.96, 36.38], [-6.29, 1.45, 36.38], [-3.67, 3.32, 34.79], [-7.2, 0.81, 34.79], [-3.7, 1.37, 34.79], [-7.17, 3.9, 34.79], [-4.54, 0.8, 33.21], [-6.32, 3.33, 33.21], [-4.56, 3.96, 33.21], [-6.29, 1.45, 33.21], [-3.66, 3.32, 31.62], [-7.2, 0.8, 31.62], [-3.7, 1.38, 31.64], [-7.15, 3.89, 31.58], [-4.55, 0.81, 30.07], [-6.32, 3.32, 29.97], [-4.57, 3.97, 30.03], [-6.3, 1.44, 30.03], [-3.62, 3.34, 28.46], [-7.21, 0.79, 28.46], [-3.73, 1.41, 28.5], [-7.08, 3.87, 28.26], [-4.68, 0.83, 27.02], [-6.01, 3.2, 26.71], [-4.32, 4.06, 26.82], [-6.46, 1.36, 26.79], [-8.84, 3.2, 44.11], [-2.03, 0.68, 44.11], [-9.06, 1.4, 44.29], [-1.81, 3.92, 44.29], [-9.91, 0.81, 42.75], [-0.96, 3.33, 42.75], [-9.91, 3.97, 42.72], [-0.96, 1.45, 42.72], [-9.0, 3.32, 41.11], [-1.87, 0.8, 41.11], [-9.06, 1.37, 41.14], [-1.81, 3.89, 41.14], [-9.89, 0.8, 39.55], [-0.98, 3.33, 39.55], [-9.91, 3.96, 39.55], [-0.96, 1.45, 39.55], [-9.01, 3.32, 37.97], [-1.86, 0.81, 37.97], [-9.05, 1.37, 37.97], [-1.82, 3.9, 37.97], [-9.88, 0.8, 36.38], [-0.98, 3.33, 36.38], [-9.9, 3.96, 36.38], [-0.95, 1.45, 36.38], [-9.01, 3.32, 34.79], [-1.86, 0.81, 34.79], [-9.05, 1.37, 34.79], [-1.82, 3.9, 34.79], [-9.88, 0.8, 33.21], [-0.98, 3.33, 33.21], [-9.9, 3.96, 33.21], [-0.95, 1.45, 33.21], [-9.0, 3.32, 31.61], [-1.86, 0.8, 31.64], [-9.03, 1.38, 31.65], [-1.81, 3.89, 31.62], [-9.89, 0.8, 30.09], [-0.95, 3.31, 30.05], [-9.86, 3.96, 30.0], [-0.96, 1.43, 30.07], [-8.98, 3.36, 28.33], [-1.87, 0.76, 28.46], [-9.0, 1.42, 28.57], [-1.81, 3.86, 28.5], [-9.94, 0.85, 27.13], [-1.01, 3.17, 26.95], [-10.04, 4.04, 26.85], [-0.96, 1.36, 26.94]], "largest_force_eV_per_A": 0.056}, "notes_on_the_results": {"warnings": ["The joined cell has rearranged, moving an atom of O in HfO₂ by 1.2 Å, and another search could end elsewhere.", "The crystals have begun to react or mix, and the values include that. These atoms have lost at least half of their shortest bonds to their own crystal, and are bonded to the other: 1 O of HfO₂ (from Hf to Al)."]}, "run_times": ["structure search with the learned potential PET-MAD and D3 (195 atoms): 764 s on 16 vCPUs (AMD EPYC).", "r²SCAN+rVV10 potentials and edges of a bulk crystal in our DFT code, 2 runs (3 to 8 atoms): 5 to 7 s each on 16 vCPUs (AMD EPYC, Intel Xeon).", "HSE06 band edges of a bulk crystal in our DFT code, 2 runs (3 to 8 atoms): 7 to 8 s each on 16 vCPUs (AMD EPYC, Intel Xeon).", "r²SCAN+rVV10 relaxation of a slab in our DFT code, 5 runs (96 to 195 atoms): 51 to 1,253 s each on 16 vCPUs (AMD EPYC, Intel Xeon).", "r²SCAN+rVV10 single point of a slab in our DFT code, 5 runs (96 to 195 atoms): 23 to 179 s each on 16 vCPUs (AMD EPYC, Intel Xeon)."]}